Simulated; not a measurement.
{"formula": "Bi3TaO7", "space_group": "P-1", "property": "band gap", "method": {"name": "HSE06, without phonons or spin–orbit coupling, but for the values that name the coupling", "program": "dft", "known_error": "In our tests on 25 oxides of early transition metals to which it gave 2 to 4 eV, HSE06 missed the measured gap, mostly an edge of absorption, by 0.4 eV on average, and was usually too wide."}, "notes": ["HSE06's band edges were sought on its k-mesh, at points where the ground state's bands lie at or near their edges, and where its own levels pointed to a narrower gap. So a place that symmetry doesn't fix is usually taken from those bands, and is only rough.", "The change that spin–orbit coupling makes to the gap is from HSE06 made self-consistent with it.", "Coordinates of k are in the reciprocal axes of the conventional cell."], "caution": "The crystal's structure or ground state is in some doubt; see the notes after the results.", "structure": {"cell": {"a": 6.668, "b": 6.979, "c": 7.626, "alpha": 73.2, "beta": 88.99, "gamma": 75.71}, "sites": [["Bi", "2i", 0.2596, 0.4903, 0.3798], ["Bi", "2i", 0.267, 0.5361, 0.8718], ["Bi", "2i", 0.4866, 0.0135, 0.7562], ["Ta", "1a", 0, 0, 0], ["Ta", "1b", 0, 0, 0.5], ["O", "2i", 0.0894, 0.9333, 0.7672], ["O", "2i", 0.1055, 0.6987, 0.1249], ["O", "2i", 0.1008, 0.6979, 0.5294], ["O", "2i", 0.2748, 0.0418, 0.4347], ["O", "2i", 0.2743, 0.0522, 0.0319], ["O", "2i", 0.4734, 0.3346, 0.1298], ["O", "2i", 0.4743, 0.3807, 0.689]], "relaxed_in": "r²SCAN", "starting_structure": "a guess, made by putting other elements into another crystal's structure, and relaxing or resizing it with learned potentials"}, "values": {"band_gap_eV": 3.73, "gap_type": "indirect", "valence_top_at": "zone-boundary point k = (0.5, 0.5, 0)", "conduction_bottom_at": "near k = (0.28, 0.25, −0.42)", "least_direct_gap_eV": 3.93, "least_direct_gap_at": "zone-boundary point k = (0, 0.5, 0)", "band_gap_with_spin_orbit_eV": 3.36, "least_direct_gap_with_spin_orbit_eV": 3.41}, "ground_state": {"method": "r²SCAN", "program": "dft", "energy_above_hull_meV_per_atom": 0, "band_gap_eV": 3.01, "band_gap_with_spin_orbit_eV": 2.64, "magnetic_order": "none"}, "notes_on_the_results": {"notes": ["The remaining notes are on the crystal's structure and ground state.", "Learned potentials relaxed some other structures of this formula and put them higher, and DFT didn't calculate them, so one may still be lower."]}, "run_times": {"this_property": ["HSE06 single point with band energies, 2 runs (22 atoms): 22 s (12 k-points, bands at 3 k-points) and 29 s (18 k-points, bands at 5 k-points) on 16 vCPUs (AMD EPYC).", "HSE06+SOC single point with band energies (22 atoms, 12 k-points, bands at 3 k-points): 97 s on 32 vCPUs (AMD EPYC).", "Together these used 65 vCPU-minutes."]}}